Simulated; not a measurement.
{"series": "Wet etching by HF with HCl, with 3 further water molecules: Si(SiH₃)–SiH₃, with H or F on the centre", "what_changes": "the number of F groups on the centre", "about": "These values are gathered from the members' own records, and the series may have further members that aren't given here. A pair of members is compared in the methods that have both. The methods disagree on it if two put it in opposite orders, each by more than any stated margin, and it's otherwise too close to tell if one is within that margin. Signs are counted likewise. A percentage is null where the mean size is within the margin. Agreement between methods doesn't show that they're right.", "quantities": [{"quantity": "the free-energy barrier at 25 °C, in kJ/mol, as the largest rise from the separate reactants, their complex or an intermediate", "methods_and_checks": ["Each cluster is a free molecule, whose name gives the bond that breaks after a dash, or as atoms 1 and 2 of its SMILES, and one step's rate isn't a film's etch rate. The functionals' values are def2-TZVPD single points by PySCF 2.15.1, in SMD water unless another continuum is named, on B3LYP-D4's structures, which a learned potential proposed, and with B3LYP-D4's vibrations. Any CCSD(T) is Psi4 1.11's DLPNO, with MP2's correction to the basis limit and ωB97M-V's solvation. The separate reactants are the cluster alone, and the etchant with its waters, each at 1 mol/L but for water, which is pure. Every method's barrier is along the path whose top is the lowest found by ωB97M-V, though it may start from a minimum beside that path, and every method's highest free energy is on that same path, which needn't be the lowest by the other methods. These calculations missed their check against measurements. ωB97M-V's barriers are 13 kJ/mol (17%) off on average for molecules in water, and order 49 of 53 clearly different pairs rightly, but its differences are about as far off as the measured ones are large. Against films' etch rates it's 27 kJ/mol (30%) off for Si, Ge and their compounds, and 44 (54%) too low for metals' oxides. It orders only 24 of 35 clear pairs of films rightly, and wrongly makes nitride faster than silica in dilute HF, and Ge slower than Si in H₂O₂.", "The etchant's parts start together, and the cost of bringing them together from a dilute bath is left out."], "members": [{"member": "SiH₂(SiH₃)–SiH₃", "note": "Direct. Its zero leaves out the coming together of Cl⁻, H₃O⁺ and HF from a dilute bath, whose free energy is +45 kJ/mol by ωB97M-V at 1 mol/L, from three waters round each. Its record lists a doubt.", "ωB97M-V": 132.5, "PBE0-D3(BJ)": 135.5, "r²SCAN-D4": 133.1, "LC-ωPBE-D3(BJ)": 145.0, "CCSD(T)": 143.9, "ωB97M-V in C-PCM": 145.7}, {"member": "Si(SiH₃)F₂–SiH₃", "note": "Associative. Its zero leaves out the coming together of Cl⁻, H₃O⁺ and HF from a dilute bath, whose free energy is +45 kJ/mol by ωB97M-V at 1 mol/L, from three waters round each.", "ωB97M-V": 104.9, "PBE0-D3(BJ)": 111.5, "r²SCAN-D4": 104.4, "LC-ωPBE-D3(BJ)": 123.1, "CCSD(T)": 112.8, "ωB97M-V in C-PCM": 129.6}], "agreement": {"margin": 4.0, "all methods": {"on_each_member's_sign": {"agree": 2, "disagree": 0}, "on_each_pair's_order": {"agree": 1, "disagree": 0}}, "PBE0-D3(BJ) against ωB97M-V": {"on_each_member's_sign": {"agree": 2, "disagree": 0}, "on_each_pair's_order": {"agree": 1, "disagree": 0}, "mean_difference": 4.8, "mean_absolute_difference_as_percent_of_the_mean_size": 4.0, "mean_absolute_difference_in_changes_between_members_as_percent_of_their_mean_size": 13.0}, "r²SCAN-D4 against ωB97M-V": {"on_each_member's_sign": {"agree": 2, "disagree": 0}, "on_each_pair's_order": {"agree": 1, "disagree": 0}, "mean_difference": 0.05, "mean_absolute_difference_as_percent_of_the_mean_size": 0.5, "mean_absolute_difference_in_changes_between_members_as_percent_of_their_mean_size": 4.0}, "LC-ωPBE-D3(BJ) against ωB97M-V": {"on_each_member's_sign": {"agree": 2, "disagree": 0}, "on_each_pair's_order": {"agree": 1, "disagree": 0}, "mean_difference": 15.3, "mean_absolute_difference_as_percent_of_the_mean_size": 12.9, "mean_absolute_difference_in_changes_between_members_as_percent_of_their_mean_size": 20.7}, "CCSD(T) against ωB97M-V": {"on_each_member's_sign": {"agree": 2, "disagree": 0}, "on_each_pair's_order": {"agree": 1, "disagree": 0}, "mean_difference": 9.65, "mean_absolute_difference_as_percent_of_the_mean_size": 8.1, "mean_absolute_difference_in_changes_between_members_as_percent_of_their_mean_size": 12.7}, "ωB97M-V in C-PCM against ωB97M-V": {"on_each_member's_sign": {"agree": 2, "disagree": 0}, "on_each_pair's_order": {"agree": 1, "disagree": 0}, "mean_difference": 18.9, "mean_absolute_difference_as_percent_of_the_mean_size": 16.0, "mean_absolute_difference_in_changes_between_members_as_percent_of_their_mean_size": 41.7}}}, {"quantity": "the path's highest free energy above the separate reactants at 25 °C, in kJ/mol", "methods_and_checks": ["Each cluster is a free molecule, whose name gives the bond that breaks after a dash, or as atoms 1 and 2 of its SMILES, and one step's rate isn't a film's etch rate. The functionals' values are def2-TZVPD single points by PySCF 2.15.1, in SMD water unless another continuum is named, on B3LYP-D4's structures, which a learned potential proposed, and with B3LYP-D4's vibrations. Any CCSD(T) is Psi4 1.11's DLPNO, with MP2's correction to the basis limit and ωB97M-V's solvation. The separate reactants are the cluster alone, and the etchant with its waters, each at 1 mol/L but for water, which is pure. Every method's barrier is along the path whose top is the lowest found by ωB97M-V, though it may start from a minimum beside that path, and every method's highest free energy is on that same path, which needn't be the lowest by the other methods. These calculations missed their check against measurements. ωB97M-V's barriers are 13 kJ/mol (17%) off on average for molecules in water, and order 49 of 53 clearly different pairs rightly, but its differences are about as far off as the measured ones are large. Against films' etch rates it's 27 kJ/mol (30%) off for Si, Ge and their compounds, and 44 (54%) too low for metals' oxides. It orders only 24 of 35 clear pairs of films rightly, and wrongly makes nitride faster than silica in dilute HF, and Ge slower than Si in H₂O₂.", "The etchant's parts start together, and the cost of bringing them together from a dilute bath is left out."], "members": [{"member": "SiH₂(SiH₃)–SiH₃", "ωB97M-V": 132.5, "PBE0-D3(BJ)": 135.5, "r²SCAN-D4": 133.1, "LC-ωPBE-D3(BJ)": 145.0, "CCSD(T)": 143.9, "ωB97M-V in C-PCM": 145.7}, {"member": "Si(SiH₃)F₂–SiH₃", "ωB97M-V": 104.9, "PBE0-D3(BJ)": 111.5, "r²SCAN-D4": 104.4, "LC-ωPBE-D3(BJ)": 123.1, "CCSD(T)": 112.8, "ωB97M-V in C-PCM": 129.6}], "agreement": {"margin": 4.0, "all methods": {"on_each_member's_sign": {"agree": 2, "disagree": 0}, "on_each_pair's_order": {"agree": 1, "disagree": 0}}, "PBE0-D3(BJ) against ωB97M-V": {"on_each_member's_sign": {"agree": 2, "disagree": 0}, "on_each_pair's_order": {"agree": 1, "disagree": 0}, "mean_difference": 4.8, "mean_absolute_difference_as_percent_of_the_mean_size": 4.0, "mean_absolute_difference_in_changes_between_members_as_percent_of_their_mean_size": 13.0}, "r²SCAN-D4 against ωB97M-V": {"on_each_member's_sign": {"agree": 2, "disagree": 0}, "on_each_pair's_order": {"agree": 1, "disagree": 0}, "mean_difference": 0.05, "mean_absolute_difference_as_percent_of_the_mean_size": 0.5, "mean_absolute_difference_in_changes_between_members_as_percent_of_their_mean_size": 4.0}, "LC-ωPBE-D3(BJ) against ωB97M-V": {"on_each_member's_sign": {"agree": 2, "disagree": 0}, "on_each_pair's_order": {"agree": 1, "disagree": 0}, "mean_difference": 15.3, "mean_absolute_difference_as_percent_of_the_mean_size": 12.9, "mean_absolute_difference_in_changes_between_members_as_percent_of_their_mean_size": 20.7}, "CCSD(T) against ωB97M-V": {"on_each_member's_sign": {"agree": 2, "disagree": 0}, "on_each_pair's_order": {"agree": 1, "disagree": 0}, "mean_difference": 9.65, "mean_absolute_difference_as_percent_of_the_mean_size": 8.1, "mean_absolute_difference_in_changes_between_members_as_percent_of_their_mean_size": 12.7}, "ωB97M-V in C-PCM against ωB97M-V": {"on_each_member's_sign": {"agree": 2, "disagree": 0}, "on_each_pair's_order": {"agree": 1, "disagree": 0}, "mean_difference": 18.9, "mean_absolute_difference_as_percent_of_the_mean_size": 16.0, "mean_absolute_difference_in_changes_between_members_as_percent_of_their_mean_size": 41.7}}}]}